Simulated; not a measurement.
{"material": "Pm-3m Ca₃PN(110) on P2₁/c Ca₃WO₆(10-1)", "family": "junctions of semiconductors and insulators", "design": {"substrate": "Ca3WO6", "film": "Ca3PN", "fit": 1}, "method": "One abrupt interface between two stoichiometric slabs in vacuum, at 0 K, with the film strained to the substrate. Indices are on the axes of each space group's standard setting. Each crystal was relaxed beforehand in r²SCAN+rVV10 in VASP. The learned potential PET-MAD ranked its faces and endings, and with D3 chose the arrangement, and but for magnetic metals and some other magnets set the film's thinning and inner displacements and each slab's far face, which DFT holds as they are. r²SCAN+rVV10 in our DFT code (PAW, 480 eV, dipole correction) relaxed up to 6 Å on each side of the interface, and the same atoms of each slab alone, for up to three pairs of endings. The values are those of the pair with the highest work of separation less the cost of its two cuts, which is the potential's less what the bare slabs gain in DFT. Band edges are those of the unstrained bulk crystals in HSE06, plus any spin–orbit shift from r²SCAN in VASP, lined up by the atoms' potentials in each slab's middle, and followed to the interface along any field there.", "check_against_measurements": {"summary": "The valence offsets were compared with published measurements on 103 pairs, whatever face was measured, and the conduction offsets on 40, many of them derived from measured gaps. They were 0.91 and 0.93 eV off (root mean square). Half of the valence offsets were within 0.38 eV, but 19 missed by over 1 eV, and the worst by 3.9 eV. Sorted afterwards, those with a face that is said to be made neutral by a partly filled plane, or with a warning of a field, did no better than predicting no change, and those with a gap of over 6 eV were about 1.2 eV off. The work and the dipole are unchecked. About a fifth of the library was added after this comparison: most of its magnets, ordered alloys and semimetals, every crystal of over 24 atoms, and those with Pr, Nd or a noble gas.", "properties": {"valence offset": {"bar": "missed, with a mean error in a change of 0.92 eV, against a bar of 0.35 and 1.76 for predicting no change", "least_change_taken_as_resolved": "0.95 eV"}, "conduction offset": {"bar": "missed, with a mean error in a change of 0.70 eV, against a bar of 0.35 and 1.42 for predicting no change", "least_change_taken_as_resolved": "0.95 eV"}}}, "warnings": ["Nothing tests how far the two crystals would react in time, or whether this interface could be grown. Other faces, endings or oxygen contents can give very different values."], "caution": "Some of these results are doubtful; see the notes after them.", "substrate": {"formula": "Ca3WO6", "space_group": "P2_1/c", "lattice_lengths_A": [5.518, 5.811, 9.664], "face": "(10-1)", "cells_in_the_ending": 1, "outer_planes_before_relaxing": "O, O₂ at 0.8 Å, Ca₃W at 1.6 Å, O₂ at 2.3 Å (the cut goes through a plane of O₂, and leaves it partly filled, with O)", "on_the_relaxed_bare_face": "each element's outermost atom lies at a depth of 0.0 Å for O, 1.3 Å for W and 1.5 Å for Ca", "hse06_gap_eV": 4.62, "r2scan_rvv10_gap_without_spin_orbit_coupling_eV": 3.63, "spin_orbit_coupling_included": true, "bare_ionisation_energy_eV": 7.51, "bare_electron_affinity_eV": 2.89}, "film": {"formula": "Ca3PN", "space_group": "Pm-3m", "lattice_lengths_A": [4.697, 4.697, 4.697], "face": "(110)", "cells_in_the_ending": 1, "outer_planes_before_relaxing": "Ca, CaPN at 1.7 Å (the cut goes through a plane of Ca₂, and leaves it partly filled, with Ca)", "on_the_relaxed_bare_face": "each element's outermost atom lies at a depth of 0.0 Å for Ca, 1.0 Å for N and 1.3 Å for P", "note": "The lattice lengths are the unstrained crystal's, and the bare levels the strained film's.", "hse06_gap_eV": 1.62, "r2scan_rvv10_gap_without_spin_orbit_coupling_eV": 1.11, "spin_orbit_coupling_included": false, "bare_ionisation_energy_eV": 2.14, "bare_electron_affinity_eV": 0.52}, "fit": "3 cells of Ca₃PN(110) on 2 of Ca₃WO₆(10-1), with [1-11] along [101], in 92.6 Å² and 245 atoms; the film is strained by +1.0% and −2.1% in the plane and +0.4% along its normal", "values": {"valence_offset_eV": 4.04, "conduction_offset_eV": 1.04, "work_of_separation_J_per_m2": 1.09, "shortest_distance_across_A": 2.35, "interface_dipole_eV": -1.33, "alignment": "staggered (type II), with the lower conduction edge in Ca₃WO₆ and the higher valence edge in Ca₃PN"}, "standard_errors": {"valence_offset_eV": 0.2, "conduction_offset_eV": 0.2, "interface_dipole_eV": 0.2}, "definitions": {"valence_offset_eV": "The film's valence edge less the substrate's.", "conduction_offset_eV": "The film's conduction edge less the substrate's.", "work_of_separation_J_per_m2": "The energy to part the interface into two relaxed slabs, with the film still strained.", "shortest_distance_across_A": "The shortest distance between an atom of the substrate and one of the film.", "interface_dipole_eV": "How far joining raises the film's levels against the substrate's, from where a common vacuum level puts them.", "standard_errors": "Rough allowances for tied endings, a field in a slab, charge in r²SCAN's bands or a semimetal's gap on the k-mesh. They aren't statistical, and leave out the method's own error."}, "search": ["the learned potential PET-MAD, with D3's dispersion, relaxed 64 placings of 2 pairs of endings, and has a work of separation of 1.23 J/m² for this one", "Ca₃WO₆ ends, before relaxing and in one cell of its face, in O, O₂ at 0.8 Å, Ca₃W at 1.6 Å, O₂ at 2.3 Å (the cut goes through a plane of O₂, and leaves it partly filled, with O)", "Ca₃PN ends, before relaxing and in one cell of its face, in Ca, CaPN at 1.7 Å (the cut goes through a plane of Ca₂, and leaves it partly filled, with Ca)"], "other_endings": ["in the same DFT with Ca₃WO₆ ending in O₂, O at 0.5 Å, Ca₃W at 1.2 Å, O₂ at 2.0 Å, which ranks 0.08 J/m² behind: valence offset +4.18 eV, conduction offset +1.18 eV, dipole −0.90 eV and work of separation 0.91 J/m², with a bare ionisation energy of 7.21 eV for Ca₃WO₆ and Ca–O nearest across (its joined cell's furthest atom, of Ca, moved 2.78 Å; less sure, for charge in r²SCAN's own bands, states deep in a bare slab's gap and a rearranged joined cell)"], "bonding": "shortest distance across 2.35 Å (Ca–O, the film's atom first); contacts within 1.17 times their covalent radii and 0.7 Å of both atoms' shortest: Ca–O 8.6 per nm² at 2.35–2.71 Å, P–Ca 3.2 per nm² at 2.90–3.08 Å", "structure": {"cell_A": [[0.0, 7.967, 0.0], [-11.623, 0.0, 0.0], [0.0, 0.0, 57.6]], "symbols": "O O O Ca Ca W Ca O O O O O O Ca Ca W Ca O O O O O O Ca Ca W Ca O O O O O O Ca Ca W Ca O O O O O O Ca Ca W Ca O O O O O O Ca Ca W Ca O O O O O O Ca Ca W Ca O O O O O O Ca Ca W Ca O O O O O O Ca Ca W Ca O O O O O O Ca Ca W Ca O O O O O O Ca Ca W Ca O O O O O O Ca Ca W Ca O O O O O O Ca Ca W Ca O O O O O O Ca Ca W Ca O O O Ca Ca P N Ca Ca Ca P N Ca Ca Ca P N Ca Ca Ca P N Ca Ca Ca P N Ca Ca Ca P N Ca Ca Ca P N Ca Ca Ca P N Ca Ca Ca P N Ca Ca Ca P N Ca Ca Ca P N Ca Ca Ca P N Ca Ca Ca P N Ca Ca Ca P N Ca Ca Ca P N Ca Ca Ca P N Ca Ca Ca P N Ca Ca Ca P N Ca Ca Ca P N Ca Ca Ca P N Ca Ca Ca P N Ca", "substrate_atoms": 140, "positions_from_the_learned_potential_A": [[-1.13, 3.48, 7.25], [-4.14, 3.55, 7.85], [-5.53, 5.78, 8.21], [-2.52, 2.33, 8.78], [-5.91, 7.86, 8.86], [-5.79, 3.93, 8.51], [-3.33, 5.66, 9.04], [-0.23, 2.06, 9.24], [-1.62, 4.35, 9.73], [-2.11, 7.56, 9.7], [-4.78, 4.24, 10.34], [-4.59, 7.36, 10.58], [-3.23, 1.75, 10.88], [-0.33, 5.73, 11.36], [-2.93, 3.92, 11.56], [-2.94, 7.93, 11.45], [-5.49, 2.08, 11.45], [-2.6, 6.12, 12.03], [-1.31, 0.48, 12.3], [-1.03, 3.5, 12.69], [-3.92, 0.33, 13.04], [-4.21, 3.34, 13.31], [-5.5, 5.71, 13.59], [-2.56, 1.88, 14.13], [-5.81, 7.9, 14.23], [-5.81, 3.92, 14.23], [-3.25, 5.96, 14.32], [-0.31, 2.12, 14.87], [-1.6, 4.49, 15.14], [-1.89, 7.5, 15.41], [-4.8, 4.33, 15.8], [-4.51, 7.34, 16.07], [-3.22, 1.74, 16.35], [-0.35, 5.88, 16.89], [-2.91, 3.93, 16.99], [-2.91, 7.92, 16.99], [-5.46, 1.99, 17.08], [-2.59, 6.13, 17.62], [-1.3, 0.52, 17.9], [-1.02, 3.54, 18.17], [-3.92, 0.36, 18.56], [-4.21, 3.38, 18.83], [-5.5, 5.74, 19.11], [-2.56, 1.91, 19.65], [-5.81, 7.93, 19.74], [-5.81, 3.95, 19.74], [-3.25, 5.99, 19.84], [-0.31, 2.16, 20.38], [-1.6, 4.52, 20.66], [-1.89, 7.54, 20.93], [-4.8, 4.36, 21.32], [-4.51, 7.35, 21.58], [-3.2, 1.77, 21.85], [-0.37, 5.89, 22.4], [-2.91, 3.95, 22.43], [-2.93, 7.94, 22.48], [-5.46, 2.02, 22.6], [-2.62, 6.15, 23.14], [-1.33, 0.56, 23.45], [-0.99, 3.58, 23.6], [-4.0, 0.47, 23.99], [-4.22, 3.48, 24.35], [-5.64, 5.76, 24.7], [-2.56, 2.01, 25.02], [-5.69, 7.9, 25.27], [-5.83, 3.95, 25.39], [-3.25, 5.67, 25.26], [-0.19, 2.17, 25.79], [-1.62, 4.36, 26.1], [-4.76, 4.47, 26.78], [-6.94, 3.48, 7.25], [-9.95, 3.55, 7.85], [-11.34, 5.78, 8.21], [-8.33, 2.33, 8.78], [-0.1, 7.86, 8.86], [-11.6, 3.93, 8.51], [-9.14, 5.66, 9.04], [-6.05, 2.06, 9.24], [-7.43, 4.35, 9.73], [-7.92, 7.56, 9.7], [-10.59, 4.24, 10.34], [-10.41, 7.36, 10.58], [-9.04, 1.75, 10.88], [-6.14, 5.73, 11.36], [-8.74, 3.92, 11.56], [-8.75, 7.93, 11.45], [-11.3, 2.08, 11.45], [-8.41, 6.12, 12.03], [-7.12, 0.48, 12.3], [-6.85, 3.5, 12.69], [-9.73, 0.33, 13.04], [-10.02, 3.34, 13.31], [-11.31, 5.71, 13.59], [-8.37, 1.88, 14.13], [0.0, 7.9, 14.23], [0.0, 3.92, 14.23], [-9.06, 5.96, 14.32], [-6.12, 2.12, 14.87], [-7.42, 4.49, 15.14], [-7.7, 7.5, 15.41], [-10.61, 4.33, 15.8], [-10.32, 7.34, 16.07], [-9.03, 1.74, 16.35], [-6.16, 5.88, 16.89], [-8.72, 3.93, 16.99], [-8.72, 7.92, 16.99], [-11.28, 1.99, 17.08], [-8.41, 6.13, 17.62], [-7.11, 0.52, 17.9], [-6.83, 3.54, 18.17], [-9.73, 0.36, 18.56], [-10.02, 3.38, 18.83], [-11.31, 5.74, 19.11], [-8.37, 1.91, 19.65], [0.0, 7.93, 19.74], [0.0, 3.95, 19.74], [-9.06, 5.99, 19.84], [-6.12, 2.16, 20.38], [-7.42, 4.52, 20.66], [-7.7, 7.54, 20.93], [-10.6, 4.37, 21.32], [-10.34, 7.42, 21.69], [-8.99, 1.74, 22.0], [-6.13, 5.86, 22.43], [-8.68, 3.95, 22.4], [-8.69, 7.89, 22.53], [-11.29, 2.01, 22.54], [-8.39, 6.09, 23.09], [-7.07, 0.46, 23.5], [-6.82, 3.51, 23.7], [-9.6, 0.26, 24.26], [-9.96, 3.54, 24.28], [-11.37, 5.82, 24.65], [-8.28, 2.1, 24.87], [-0.08, 0.01, 25.25], [-0.02, 3.96, 25.21], [-9.11, 5.7, 25.17], [-6.06, 2.08, 25.97], [-7.57, 4.27, 26.11], [-10.65, 4.42, 26.78], [-4.8, 1.03, 50.35], [-4.22, 5.75, 49.35], [-6.1, 3.22, 49.01], [-5.93, 7.4, 49.3], [-7.13, 5.78, 47.81], [-5.21, 0.4, 47.32], [-5.99, 3.33, 45.92], [-4.09, 5.91, 45.84], [-7.96, 4.61, 45.93], [-5.04, 0.64, 44.26], [-6.98, 5.95, 44.26], [-4.07, 5.95, 42.59], [-6.01, 3.3, 42.59], [-6.01, 7.28, 42.59], [-6.98, 5.95, 40.93], [-5.04, 0.64, 40.93], [-6.01, 3.3, 39.26], [-4.07, 5.95, 39.26], [-7.95, 4.62, 39.26], [-5.04, 0.64, 37.59], [-6.98, 5.95, 37.59], [-4.07, 5.95, 35.92], [-6.01, 3.3, 35.92], [-6.01, 7.28, 35.92], [-6.98, 5.95, 34.25], [-5.04, 0.64, 34.25], [-6.06, 3.32, 32.68], [-4.13, 5.96, 32.77], [-7.97, 4.65, 32.63], [-5.39, 0.59, 31.09], [-7.03, 5.84, 30.71], [-4.29, 5.86, 28.61], [-6.23, 3.27, 29.78], [-5.91, 7.58, 29.05], [-4.95, 1.55, 28.0], [-8.68, 3.69, 50.35], [-8.1, 0.44, 49.35], [-9.97, 5.87, 49.01], [-9.81, 2.09, 49.3], [-11.01, 0.47, 47.81], [-9.08, 3.06, 47.32], [-9.86, 5.99, 45.92], [-7.96, 0.59, 45.84], [-0.21, 7.27, 45.93], [-8.92, 3.3, 44.26], [-10.85, 0.64, 44.26], [-7.95, 0.64, 42.59], [-9.89, 5.95, 42.59], [-9.89, 1.97, 42.59], [-10.85, 0.64, 40.93], [-8.92, 3.3, 40.93], [-9.89, 5.95, 39.26], [-7.95, 0.64, 39.26], [-0.2, 7.28, 39.26], [-8.92, 3.3, 37.59], [-10.85, 0.64, 37.59], [-7.95, 0.64, 35.92], [-9.89, 5.95, 35.92], [-9.89, 1.97, 35.92], [-10.85, 0.64, 34.25], [-8.92, 3.3, 34.25], [-9.73, 6.15, 32.65], [-7.95, 0.66, 32.78], [-0.24, 7.24, 32.52], [-9.11, 3.2, 31.08], [-10.92, 0.57, 30.74], [-8.15, 0.51, 29.02], [-9.81, 6.1, 29.64], [-9.94, 2.06, 29.13], [-8.81, 3.89, 28.08], [-0.93, 6.34, 50.35], [-0.35, 3.1, 49.35], [-2.22, 0.56, 49.01], [-2.06, 4.74, 49.3], [-3.26, 3.12, 47.81], [-1.34, 5.72, 47.32], [-2.11, 0.68, 45.92], [-0.21, 3.25, 45.84], [-4.09, 1.95, 45.93], [-1.17, 5.95, 44.26], [-3.11, 3.3, 44.26], [-0.2, 3.3, 42.59], [-2.14, 0.64, 42.59], [-2.14, 4.62, 42.59], [-3.11, 3.3, 40.93], [-1.17, 5.95, 40.93], [-2.14, 0.64, 39.26], [-0.2, 3.3, 39.26], [-4.07, 1.97, 39.26], [-1.17, 5.95, 37.59], [-3.11, 3.3, 37.59], [-0.2, 3.3, 35.92], [-2.14, 0.64, 35.92], [-2.14, 4.62, 35.92], [-3.11, 3.3, 34.25], [-1.17, 5.95, 34.25], [-2.18, 0.56, 32.66], [-0.16, 3.16, 32.9], [-4.05, 1.94, 32.54], [-0.73, 5.3, 31.04], [-3.41, 3.56, 30.87], [-0.45, 2.63, 28.18], [-2.52, 7.95, 27.19], [-1.92, 4.4, 29.29], [-0.77, 5.73, 27.87]], "relaxed_positions_A": [[-1.13, 3.48, 7.25], [-4.14, 3.55, 7.85], [-5.53, 5.78, 8.21], [-2.52, 2.33, 8.78], [-5.91, 7.86, 8.86], [-5.79, 3.93, 8.51], [-3.33, 5.66, 9.04], [-0.23, 2.06, 9.24], [-1.62, 4.35, 9.73], [-2.11, 7.56, 9.7], [-4.78, 4.24, 10.34], [-4.59, 7.36, 10.58], [-3.23, 1.75, 10.88], [-0.33, 5.73, 11.36], [-2.93, 3.92, 11.56], [-2.94, 7.93, 11.45], [-5.49, 2.08, 11.45], [-2.6, 6.12, 12.03], [-1.31, 0.48, 12.3], [-1.03, 3.5, 12.69], [-3.92, 0.33, 13.04], [-4.21, 3.34, 13.31], [-5.5, 5.71, 13.59], [-2.56, 1.88, 14.13], [-5.81, 7.9, 14.23], [-5.81, 3.92, 14.23], [-3.25, 5.96, 14.32], [-0.31, 2.12, 14.87], [-1.6, 4.49, 15.14], [-1.89, 7.5, 15.41], [-4.8, 4.33, 15.8], [-4.51, 7.34, 16.07], [-3.22, 1.74, 16.35], [-0.35, 5.88, 16.89], [-2.91, 3.93, 16.99], [-2.91, 7.92, 16.99], [-5.46, 1.99, 17.08], [-2.59, 6.13, 17.62], [-1.3, 0.52, 17.9], [-1.02, 3.54, 18.17], [-3.92, 0.36, 18.56], [-4.21, 3.38, 18.83], [-5.5, 5.74, 19.11], [-2.56, 1.91, 19.65], [-5.81, 7.93, 19.74], [-5.81, 3.95, 19.74], [-3.25, 5.99, 19.84], [-0.31, 2.16, 20.38], [-1.6, 4.52, 20.66], [-1.89, 7.54, 20.93], [-4.79, 4.37, 21.3], [-4.51, 7.33, 21.54], [-3.22, 1.77, 21.82], [-0.36, 5.86, 22.44], [-2.91, 3.94, 22.44], [-2.94, 7.94, 22.48], [-5.47, 2.01, 22.64], [-2.63, 6.15, 23.13], [-1.36, 0.56, 23.46], [-0.97, 3.6, 23.58], [-4.04, 0.47, 23.95], [-4.23, 3.48, 24.31], [-5.66, 5.75, 24.68], [-2.59, 2.01, 25.07], [-5.68, 7.88, 25.32], [-5.85, 3.94, 25.39], [-3.27, 5.66, 25.26], [-0.23, 2.15, 25.78], [-1.64, 4.36, 26.08], [-4.78, 4.46, 26.76], [-6.94, 3.48, 7.25], [-9.95, 3.55, 7.85], [-11.34, 5.78, 8.21], [-8.33, 2.33, 8.78], [-0.1, 7.86, 8.86], [-11.6, 3.93, 8.51], [-9.14, 5.66, 9.04], [-6.05, 2.06, 9.24], [-7.43, 4.35, 9.73], [-7.92, 7.56, 9.7], [-10.59, 4.24, 10.34], [-10.41, 7.36, 10.58], [-9.04, 1.75, 10.88], [-6.14, 5.73, 11.36], [-8.74, 3.92, 11.56], [-8.75, 7.93, 11.45], [-11.3, 2.08, 11.45], [-8.41, 6.12, 12.03], [-7.12, 0.48, 12.3], [-6.85, 3.5, 12.69], [-9.73, 0.33, 13.04], [-10.02, 3.34, 13.31], [-11.31, 5.71, 13.59], [-8.37, 1.88, 14.13], [0.0, 7.9, 14.23], [0.0, 3.92, 14.23], [-9.06, 5.96, 14.32], [-6.12, 2.12, 14.87], [-7.42, 4.49, 15.14], [-7.7, 7.5, 15.41], [-10.61, 4.33, 15.8], [-10.32, 7.34, 16.07], [-9.03, 1.74, 16.35], [-6.16, 5.88, 16.89], [-8.72, 3.93, 16.99], [-8.72, 7.92, 16.99], [-11.28, 1.99, 17.08], [-8.41, 6.13, 17.62], [-7.11, 0.52, 17.9], [-6.83, 3.54, 18.17], [-9.73, 0.36, 18.56], [-10.02, 3.38, 18.83], [-11.31, 5.74, 19.11], [-8.37, 1.91, 19.65], [0.0, 7.93, 19.74], [0.0, 3.95, 19.74], [-9.06, 5.99, 19.84], [-6.12, 2.16, 20.38], [-7.42, 4.52, 20.66], [-7.7, 7.54, 20.93], [-10.59, 4.38, 21.29], [-10.34, 7.4, 21.64], [-9.0, 1.74, 21.93], [-6.14, 5.86, 22.45], [-8.68, 3.93, 22.41], [-8.72, 7.9, 22.53], [-11.28, 2.0, 22.59], [-8.42, 6.1, 23.08], [-7.11, 0.46, 23.53], [-6.84, 3.51, 23.68], [-9.7, 0.33, 24.17], [-9.97, 3.51, 24.27], [-11.35, 5.81, 24.66], [-8.3, 2.09, 24.93], [-0.12, -0.02, 25.28], [-0.03, 3.93, 25.25], [-9.11, 5.65, 25.18], [-6.02, 2.07, 25.92], [-7.58, 4.22, 26.11], [-10.64, 4.38, 26.78], [-4.81, 1.04, 50.42], [-4.23, 5.77, 49.42], [-6.1, 3.23, 49.08], [-5.94, 7.41, 49.37], [-7.14, 5.79, 47.88], [-5.22, 0.42, 47.39], [-6.0, 3.35, 45.99], [-4.09, 5.92, 45.91], [-7.97, 4.62, 46.0], [-5.05, 0.65, 44.33], [-6.99, 5.96, 44.33], [-4.08, 5.96, 42.67], [-6.02, 3.31, 42.67], [-6.02, 7.29, 42.67], [-6.99, 5.96, 41.0], [-5.05, 0.65, 41.0], [-6.02, 3.31, 39.33], [-4.08, 5.96, 39.33], [-7.96, 4.63, 39.33], [-5.05, 0.65, 37.66], [-6.99, 5.96, 37.66], [-4.08, 5.96, 35.99], [-6.02, 3.31, 35.99], [-6.02, 7.29, 35.99], [-6.99, 5.96, 34.32], [-5.05, 0.65, 34.32], [-6.08, 3.33, 32.7], [-4.14, 5.97, 32.77], [-7.98, 4.66, 32.66], [-5.35, 0.58, 31.14], [-7.06, 5.86, 30.82], [-4.38, 5.84, 28.64], [-6.22, 3.33, 29.77], [-5.91, 7.62, 29.07], [-4.97, 1.55, 28.03], [-8.68, 3.7, 50.42], [-8.1, 0.45, 49.42], [-9.98, 5.88, 49.08], [-9.81, 2.1, 49.37], [-11.02, 0.48, 47.88], [-9.09, 3.07, 47.39], [-9.87, 6.0, 45.99], [-7.97, 0.61, 45.91], [-0.22, 7.28, 46.0], [-8.92, 3.31, 44.33], [-10.86, 0.65, 44.33], [-7.96, 0.65, 42.67], [-9.89, 5.96, 42.67], [-9.89, 1.98, 42.67], [-10.86, 0.65, 41.0], [-8.92, 3.31, 41.0], [-9.89, 5.96, 39.33], [-7.96, 0.65, 39.33], [-0.21, 7.29, 39.33], [-8.92, 3.31, 37.66], [-10.86, 0.65, 37.66], [-7.96, 0.65, 35.99], [-9.89, 5.96, 35.99], [-9.89, 1.98, 35.99], [-10.86, 0.65, 34.32], [-8.92, 3.31, 34.32], [-9.76, 6.11, 32.76], [-7.99, 0.66, 32.73], [-0.24, 7.25, 32.56], [-9.13, 3.27, 31.13], [-10.82, 0.61, 30.92], [-8.13, 0.56, 29.17], [-9.84, 6.12, 29.67], [-9.92, 2.12, 29.19], [-8.78, 3.92, 28.14], [-0.93, 6.35, 50.42], [-0.36, 3.11, 49.42], [-2.23, 0.57, 49.08], [-2.07, 4.75, 49.37], [-3.27, 3.13, 47.88], [-1.34, 5.73, 47.39], [-2.12, 0.69, 45.99], [-0.22, 3.26, 45.91], [-4.09, 1.97, 46.0], [-1.18, 5.96, 44.33], [-3.11, 3.31, 44.33], [-0.21, 3.31, 42.67], [-2.14, 0.65, 42.67], [-2.14, 4.63, 42.67], [-3.11, 3.31, 41.0], [-1.18, 5.96, 41.0], [-2.14, 0.65, 39.33], [-0.21, 3.31, 39.33], [-4.08, 1.98, 39.33], [-1.18, 5.96, 37.66], [-3.11, 3.31, 37.66], [-0.21, 3.31, 35.99], [-2.14, 0.65, 35.99], [-2.14, 4.63, 35.99], [-3.11, 3.31, 34.32], [-1.18, 5.96, 34.32], [-2.18, 0.58, 32.75], [-0.14, 3.19, 32.91], [-4.06, 1.95, 32.56], [-0.76, 5.35, 31.09], [-3.4, 3.57, 30.93], [-0.43, 2.64, 28.3], [-2.63, 7.88, 27.07], [-1.87, 4.36, 29.31], [-0.79, 5.73, 27.91]], "largest_force_eV_per_A": 0.045}, "notes_on_the_results": {"warnings": ["Ca₃WO₆'s bare levels, and so the dipole, are those of its partly filled plane, and may be far from a real surface's. So may the line-up, where the crystals hardly bond.", "Alone, the slab of Ca₃PN has states deep in its gap, as a face that isn't fully reconstructed does. Its bare levels, the dipole and the work may therefore be far from a real surface's, and so may the line-up where the crystals hardly bond.", "In r²SCAN's narrower gaps the two crystals' bands overlap, so charge that passes between them may make the offsets too small.", "The joined cell has rearranged, moving an atom of P in Ca₃PN by 2.4 Å, and another search could end elsewhere.", "The crystals have begun to react or mix, and the values include that. These atoms have lost at least half of their shortest bonds to their own crystal, and are bonded to the other: 1 P of Ca₃PN (from Ca to Ca)."]}, "run_times": ["structure search with the learned potential PET-MAD and D3 (245 atoms): 1,116 s on 16 vCPUs (AMD EPYC).", "r²SCAN+rVV10 potentials and edges of a bulk crystal in our DFT code, 2 runs (5 to 20 atoms): 4 to 10 s each on 16 vCPUs (AMD EPYC, Intel Xeon).", "HSE06 band edges of a bulk crystal in our DFT code (20 atoms): 14 s on 60 vCPUs (Intel Xeon).", "HSE06 band edges of a bulk crystal in our DFT code (5 atoms): 7 s on 16 vCPUs (AMD EPYC).", "r²SCAN+rVV10 relaxation of a slab in our DFT code, 5 runs (105 to 245 atoms): 119 to 3,330 s each on 16 vCPUs (AMD EPYC, Intel Xeon).", "r²SCAN+rVV10 single point of a slab in our DFT code, 5 runs (105 to 245 atoms): 89 to 1,253 s each on 16 vCPUs (AMD EPYC, Intel Xeon)."]}